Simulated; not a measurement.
{"series": "Pairs of Zn on a site of Si with a defect between the sites in silicon, at the charge -1", "what_changes": "the partner", "about": "These values are gathered from the members' own records, and the series may have further members that aren't given here. A pair of members is compared in the methods that have both. The methods disagree on it if two put it in opposite orders, each by more than any stated margin, and it's otherwise too close to tell if one is within that margin. Signs are counted likewise. A percentage is null where the mean size is within the margin. Agreement between methods doesn't show that they're right.", "quantities": [{"quantity": "the relaxation volume with the Fermi level tied to the valence band's edge, in Å³", "methods_and_checks": ["Plane-wave PAW DFT, from supercells' stresses, with each method on its own lattice. Against measurements, and as a share of their mean size, HSE06 missed the volumes of 12 dopants in Si, Ge, GaAs and diamond by 20% on average, the pressure shifts of 16 levels in Si, Ge, GaAs and InP by 19%, and the traceless dipoles of 6 defects in Si and diamond by 26%, with every clear sign right. Most of those levels' shifts are largely the band's own. No other host was checked, and so no oxide or nitride."], "members": [{"member": "an interstitial Co", "HSE06": 5.1, "DD-r²SCAN": 3.3, "r²SCAN": 2.1}, {"member": "an interstitial Cr", "HSE06": 9.8, "DD-r²SCAN": 8.3, "r²SCAN": 7.2}, {"member": "an interstitial Cu", "HSE06": 7.7, "DD-r²SCAN": 6.2, "r²SCAN": 5.8}, {"member": "an interstitial F", "HSE06": 15.7, "DD-r²SCAN": 14.8, "r²SCAN": 14.6}, {"member": "an interstitial Fe", "HSE06": 6.2, "DD-r²SCAN": 4.5, "r²SCAN": 3.2}, {"member": "an interstitial H", "HSE06": 9.9, "DD-r²SCAN": 9.2, "r²SCAN": 9.1}, {"member": "an interstitial Li", "HSE06": 7.5, "DD-r²SCAN": 6.8, "r²SCAN": 6.6}, {"member": "an interstitial Na", "HSE06": 16.2, "DD-r²SCAN": 15.5, "r²SCAN": 15.5}, {"member": "an interstitial Ni", "HSE06": 8.6, "DD-r²SCAN": 7.1, "r²SCAN": 6.6}, {"member": "an interstitial O", "HSE06": 13.5, "DD-r²SCAN": 12.5, "r²SCAN": 12.3}], "agreement": {"margin": 0.7, "all methods": {"on_each_member's_sign": {"agree": 10, "disagree": 0}, "on_each_pair's_order": {"agree": 39, "disagree": 0, "too_close_to_tell": 6}}, "DD-r²SCAN against HSE06": {"on_each_member's_sign": {"agree": 10, "disagree": 0}, "on_each_pair's_order": {"agree": 41, "disagree": 0, "too_close_to_tell": 4}, "mean_difference": -1.2, "mean_absolute_difference_as_percent_of_the_mean_size": 12.0, "mean_absolute_difference_in_changes_between_members_as_percent_of_their_mean_size": 11.4}, "r²SCAN against HSE06": {"on_each_member's_sign": {"agree": 10, "disagree": 0}, "on_each_pair's_order": {"agree": 39, "disagree": 0, "too_close_to_tell": 6}, "mean_difference": -1.72, "mean_absolute_difference_as_percent_of_the_mean_size": 17.2, "mean_absolute_difference_in_changes_between_members_as_percent_of_their_mean_size": 23.5}}}]}